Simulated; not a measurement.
{"property": "nucleation of a metal on a surface: a small cluster, flat against heaped", "metal": "Re", "atoms": 4, "substrate": "bare wurtzite ZnO(10-10)", "series": ["Re clusters on bare wurtzite ZnO(10-10), by the number of atoms", "Clusters of 4 atoms on bare wurtzite ZnO(10-10), by the metal", "Clusters of 4 Re atoms, by the substrate"], "slab": "The slab was cut from the bulk crystal, with 4 bilayers, of which the lowest 2 are held. Its back is bare and relaxed. Its cell has 128 atoms.", "method": "Plane-wave PAW DFT, with a dipole correction, a 2×2 k-mesh shifted off Γ and 0.03 eV of Gaussian smearing, from which the energies are extrapolated to none. r²SCAN+rVV10 (cutoff 570 eV) chose the structures. PBEsol (510 eV) and rev-vdW-DF2 (510 eV) relaxed those again wherever they give a value, with no wider search. All are on r²SCAN+rVV10's lattice. HSE06+D3(BJ) (510 eV) gives single points on r²SCAN+rVV10's structures. In the DFT code each final energy had a search for lower electronic states with collinear spins, which doesn't try every magnetic order. There is no spin–orbit, zero-point or thermal term, and no vibrations were calculated. The free atom is in each method's lowest state, which needn't be the real atom's.", "search": "The learned potentials PET-MAD-S v1.6.0 and PET-OMat-S v1.0.0 (with D3) and a third one relaxed 450 random, grown and altered starts, and any that split or came within 4.3 Å of its periodic image was dropped. r²SCAN+rVV10 at 450 eV on a 1×1 k-mesh shifted off Γ began to relax 22 of their low structures, and went on with 7, of which 4 had the full settings. A potential also chose some of the relaxations' steps, but every structure here ends on DFT's own forces (at most 0.06 eV/Å, or 0.08 in the other relaxed methods).", "definitions": "A cluster is heaped if an atom sits on top of others, or stands over 1.2 Å above one and clearly further from the slab, so an upright one counts. Any other is called flat, and can be tilted, puckered or even three-dimensional. Either may be a saddle. One under which a bond of the slab has parted counts apart, as reacted. Reactions, alloying and defects weren't searched for. But for their difference, the energies are of the lower of flat and heaped, and a positive binding is a gain.", "known_errors": "This method missed our own marks against measurements. In r²SCAN+rVV10, dimers' binding on metals had a median error of 47% (0.09 eV; always guessing the measured median gives 34%), too strong in 6 of 14, with the right sign in 10 of 11 changes over 0.1 eV. Lone atoms' binding, nearly all on metals, had a median error of 26% (0.53 eV; always guessing the measured median gives 15%), too strong in 21 of 26, with the right sign in 48 of 62 changes over 0.1 eV. Whether the flat cluster of six is the lower gave the observed wetting in 50 of 59 pairs, and wrongly said 'wets' in 9 and 'does not wet' in 0, while guessing that metals alone are wetted gets 50. No nitride, silica or passivated face was among these. A search of twice the effort from another seed, on 25 random pairs of this sort, ended over 0.1 eV lower for 8 of 129 structures and as much higher for 1 (by at most 1.2 eV, or 11% of that one's binding against free atoms). It found 6 forms that the first hadn't, and missed 3. With a denser mesh (and a metal one layer thicker) or a wider sheet, the binding per atom of 12 clusters of four against free atoms moved by at most 0.09 eV (2%). Heaped less flat moved by at most 0.11 eV (10% of its mean size), but for one case whose new search missed the lowest heap, by 2.0 eV.", "doubts": ["Some of these results are doubtful; see the notes after them."], "energies_eV": {"heaped less flat, for the whole cluster (positive if flat is lower)": {"r²SCAN+rVV10": 0.73, "HSE06+D3(BJ)": 1.12}, "binding per atom, against lone adatoms": {"r²SCAN+rVV10": 2.65, "PBEsol": 3.58, "rev-vdW-DF2": 3.26, "HSE06+D3(BJ)": 2.26}, "binding of the last atom, against a lone adatom": {"r²SCAN+rVV10": 4.26, "PBEsol": 5.53, "rev-vdW-DF2": 4.99}, "energy per atom over the bulk metal": {"r²SCAN+rVV10": 3.15, "PBEsol": 3.15, "rev-vdW-DF2": 2.93}, "binding per atom, against free atoms": {"r²SCAN+rVV10": 4.81, "PBEsol": 5.64, "rev-vdW-DF2": 5.15, "HSE06+D3(BJ)": 4.23}, "binding against two clusters, of 2 and 2 atoms": {"r²SCAN+rVV10": 3.58, "rev-vdW-DF2": 3.95, "HSE06+D3(BJ)": 3.01}}, "agreement_on_the_sign": {"heaped less flat, for the whole cluster (positive if flat is lower)": "all 2 methods agree", "binding per atom, against lone adatoms": "all 4 methods agree"}, "changes_of_form": ["In PBEsol the heaped cluster reacted with the surface.", "In rev-vdW-DF2 the heaped cluster reacted with the surface."], "reacted_over_the_lowest_intact_in_r²SCAN+rVV10_eV": -2.9, "structures_in_r²SCAN+rVV10": {"surface_cell_ang": [[12.9, 0.0], [0.0, 10.39]], "flat": {"shape": "planar", "raised_atoms": 0, "distances_between_neighbours_ang": [2.2, 2.22, 2.41, 2.44, 2.97], "each_atom's_nearest_in_the_slab_ang": ["O 2.09", "O 2.00", "O 2.07", "O 2.04"], "heights_over_the_clean_slab's_highest_atom_but_H_ang": [1.65, 1.82, 1.93, 1.57], "largest_move_of_a_slab_atom_but_H_ang": 0.41, "bader_charge_e": 1.4, "atoms'_Hirshfeld_moments_muB": [0.1, -1.0, 1.3, -0.4], "moment_of_the_cell_muB": 0.0, "highest_filled_and_lowest_empty_level_on_the_mesh_from_the_vacuum_eV": [-4.18, -3.93], "binding_within_the_cluster_lifted_off_and_frozen_eV": 11.53, "binding_of_that_frozen_cluster_to_the_slab_eV": 7.69, "distance_to_its_periodic_image_ang": 8.0, "atoms_from_its_middle_ang": ["Re -0.96 -1.12 -0.09", "Re -1.24 1.27 0.08", "Re 0.97 1.12 0.19", "Re 1.23 -1.27 -0.17"], "nearest_slab_atoms_ang": ["O -1.58 2.28 -1.61", "O 1.74 -2.69 -1.56", "O 1.59 2.24 -1.45", "O -1.62 -2.58 -1.44", "Zn -1.55 0.30 -2.26", "Zn 1.67 0.33 -2.18", "Zn 0.04 -2.10 -2.66", "O 0.07 -0.19 -3.11"]}, "heaped": {"shape": "three-dimensional", "raised_atoms": 1, "distances_between_neighbours_ang": [2.15, 2.17, 2.61, 2.61, 2.76, 2.76], "each_atom's_nearest_in_the_slab_ang": ["O 2.02", "O 2.01", "O 2.17, O 2.17", "O 4.06"], "heights_over_the_clean_slab's_highest_atom_but_H_ang": [1.54, 1.53, 1.48, 3.38], "largest_move_of_a_slab_atom_but_H_ang": 0.38, "bader_charge_e": 1.36, "atoms'_Hirshfeld_moments_muB": [0.0, 0.0, 1.0, -1.0], "moment_of_the_cell_muB": 0.0, "highest_filled_and_lowest_empty_level_on_the_mesh_from_the_vacuum_eV": [-3.59, -3.31], "binding_within_the_cluster_lifted_off_and_frozen_eV": 10.87, "binding_of_that_frozen_cluster_to_the_slab_eV": 7.62, "distance_to_its_periodic_image_ang": 7.9, "atoms_from_its_middle_ang": ["Re 1.08 -1.01 -0.44", "Re -1.08 -1.01 -0.45", "Re 0.00 1.53 -0.50", "Re 0.00 0.49 1.40"], "nearest_slab_atoms_ang": ["O -1.74 -2.46 -1.67", "O 1.74 -2.45 -1.69", "O -1.41 2.58 -1.79", "O 1.42 2.58 -1.78", "Zn -1.64 0.66 -2.35", "Zn 1.66 0.67 -2.35", "Zn 0.01 -1.74 -2.91", "Zn 0.01 3.36 -2.95", "O 0.01 0.18 -3.31"]}, "reacted": {"shape": "three-dimensional", "distances_between_neighbours_ang": [2.35, 2.37, 2.4, 2.48, 2.58], "each_atom's_nearest_in_the_slab_ang": ["Zn 2.58, Zn 2.71", "O 1.88, O 1.98", "O 1.84", "O 1.78"], "heights_over_the_clean_slab's_highest_atom_but_H_ang": [2.03, -0.11, 1.02, 1.29], "slab_bonds_parted": {"O–Zn": 6}, "largest_move_of_a_slab_atom_but_H_ang": 2.22, "bader_charge_e": 1.66, "atoms'_Hirshfeld_moments_muB": [0.0, 0.0, 0.0, 0.0], "moment_of_the_cell_muB": 0.0, "highest_filled_and_lowest_empty_level_on_the_mesh_from_the_vacuum_eV": [-5.04, -4.34], "distance_to_its_periodic_image_ang": 8.4, "atoms_from_its_middle_ang": ["Re -0.16 0.86 0.97", "Re 1.07 1.00 -1.17", "Re 0.82 -1.05 -0.04", "Re -1.73 -0.80 0.23"], "nearest_slab_atoms_ang": ["O -2.48 -2.32 0.80", "O 1.64 -2.63 0.43", "O -0.39 1.30 -2.32", "O 2.85 1.51 -1.86", "Zn -0.79 -0.78 -2.13", "Zn 2.82 -0.74 -1.89", "Zn 0.14 3.26 0.11", "Zn -2.01 -3.11 -1.03", "Zn -3.44 -0.53 -1.84", "Zn -2.07 1.78 -0.71", "Zn 1.20 -3.85 -0.94", "Zn 2.85 1.99 -3.87"]}}, "states_in_HSE06+D3(BJ)": {"flat": {"moment_of_the_cell_muB": 0.0, "highest_filled_and_lowest_empty_level_on_the_mesh_from_the_vacuum_eV": [-3.83, -3.55]}, "heaped": {"moment_of_the_cell_muB": 0.0, "highest_filled_and_lowest_empty_level_on_the_mesh_from_the_vacuum_eV": [-3.26, -2.97]}, "clean slab": {"band_edges_from_the_vacuum_on_a_2x2_mesh_through_Gamma_eV": [-6.7, -4.17]}, "D3's_part_of_heaped_less_flat_which_can_jump_with_coordination_eV": 0.63}, "lone_adatom": {"binding_against_the_free_atom_eV": {"r²SCAN+rVV10": 2.16, "PBEsol": 2.06, "rev-vdW-DF2": 1.89, "HSE06+D3(BJ)": 1.97}, "in_r²SCAN+rVV10": {"each_atom's_nearest_in_the_slab_ang": ["O 2.12"], "heights_over_the_clean_slab's_highest_atom_but_H_ang": [1.77], "largest_move_of_a_slab_atom_but_H_ang": 0.54, "bader_charge_e": 0.36, "atoms'_Hirshfeld_moments_muB": [4.7], "moment_of_the_cell_muB": 5.0, "highest_filled_and_lowest_empty_level_on_the_mesh_from_the_vacuum_eV": [-4.68, -4.07]}}, "free_atom's_unpaired_electrons": {"r²SCAN+rVV10": 5.0, "PBEsol": 5.0, "rev-vdW-DF2": 5.0, "HSE06+D3(BJ)": 5.0}, "bulk_metal_cohesive_energy_eV": {"r²SCAN+rVV10": 7.96, "PBEsol": 8.79, "rev-vdW-DF2": 8.08}, "clean_slab_in_r²SCAN+rVV10": {"band_edges_from_the_vacuum_on_a_2x2_mesh_through_Gamma_eV": [-5.91, -4.65]}, "other_runs": "Those of the lone adatom, the clean slab and the other references are in this pair's record of two atoms, and each smaller cluster's in its own.", "notes_on_the_results": {"doubts": ["With 1, 2, 3 and 4 Re a reacted structure lies lower in r²SCAN+rVV10, so the intact ones that the energies use are only metastable.", "The program questioned the state or energy of the flat cluster in HSE06+D3(BJ) (gap_may_close) and the heaped cluster in HSE06+D3(BJ) (dispersion_reference_change, gap_may_close)."]}, "run_times": ["relaxations with a learned potential, and not DFT, 5 runs (132 atoms): 1 to 27 s each on one shared H100.", "search for a cluster's structures on the learned potential PET-MAD-S v1.6.0 (132 atoms): 722 s on 8 vCPUs (Intel Xeon).", "search for a cluster's structures on the learned potential PET-OMat-S v1.0.0 (132 atoms): 740 s on 8 vCPUs (AMD EPYC).", "r²SCAN+rVV10 points of a first look at a cluster, in the DFT code, 14 runs (132 atoms): 20 to 33 s each on one H100.", "r²SCAN+rVV10 points of a first look at a cluster (first steps chosen on PET-OMat-S v1.0.0, corrected to them), in the DFT code, 4 runs (132 atoms): 36 to 43 s each on one H100.", "r²SCAN+rVV10 points of a first look at a cluster (first steps chosen on PET-MAD-S v1.6.0, corrected to them), in the DFT code, 4 runs (132 atoms): 30 to 41 s each on one H100.", "r²SCAN+rVV10 points that relax a cluster (first steps chosen on PET-MAD-S v1.6.0, corrected to them), in the DFT code, 3 runs (132 atoms): 22 to 54 s each on one H100.", "r²SCAN+rVV10 points that relax a cluster, in the DFT code, 4 runs (132 atoms): 21 to 44 s each on one H100.", "r²SCAN+rVV10 points that relax a cluster, with the search for lower states (first steps chosen on PET-MAD-S v1.6.0, corrected to them), in the DFT code, 2 runs (132 atoms): 59 to 62 s each on one H100.", "r²SCAN+rVV10 points that relax a cluster, with the search for lower states, in the DFT code, 2 runs (132 atoms): 56 to 64 s each on one H100.", "PBEsol points that relax a cluster, with the search for lower states (first steps chosen on PET-MAD-S v1.6.0, corrected to them), in the DFT code (132 atoms): 51 s on one H100.", "rev-vdW-DF2 points that relax a cluster, with the search for lower states (first steps chosen on PET-MAD-S v1.6.0, corrected to them), in the DFT code (132 atoms): 116 s on one H100.", "HSE06+D3(BJ) single point of a cluster on its slab, with the search for lower states, in the DFT code, 2 runs (132 atoms): 99 to 118 s each on one H100.", "r²SCAN+rVV10 single points of a cluster lifted off its slab, with the search for lower states, in the DFT code, 2 runs (4 atoms): 21 to 37 s each on one H100.", "PBEsol points that relax a cluster, with the search for lower states, in the DFT code, 2 runs (132 atoms): 33 to 82 s each on one H100.", "rev-vdW-DF2 points that relax a cluster, with the search for lower states, in the DFT code, 2 runs (132 atoms): 42 to 102 s each on one H100."]}